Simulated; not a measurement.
{"material": "Pmmn CuTe(001) on P-42₁m BaSe₃(100)", "family": "metals on semiconductors and insulators", "design": {"substrate": "BaSe3", "film": "CuTe", "fit": 1}, "method": "One abrupt interface between two stoichiometric slabs in vacuum, at 0 K, with the film strained to the substrate. Indices are on the axes of each space group's standard setting. Each crystal was relaxed beforehand in r²SCAN+rVV10 in VASP. The learned potential PET-MAD ranked its faces and endings, and with D3 chose the arrangement, and but for magnetic metals and some other magnets set the film's thinning and inner displacements and each slab's far face, which DFT holds as they are. r²SCAN+rVV10 in our DFT code (PAW, 480 eV, dipole correction) relaxed up to 6 Å on each side of the interface, and the same atoms of each slab alone, for up to three pairs of endings. The values are those of the pair with the highest work of separation less the cost of its two cuts, which is the potential's less what the bare slabs gain in DFT. Band edges are those of the unstrained bulk crystals in HSE06, plus any spin–orbit shift from r²SCAN in VASP, lined up by the atoms' potentials in each slab's middle, and followed to the interface along any field there.", "check_against_measurements": {"summary": "The barriers were compared with published measurements on 249 pairs, whatever face was measured and with a pair's two barriers related by its measured gap, and were 0.45 eV off for electrons and 0.53 for holes (root mean square), with the largest misses on wide gaps. Their differences between two substrates under one metal beat predicting none, though for electrons only narrowly without the gaps of over 5 eV, but those between two metals on one substrate didn't: they were 0.44 eV off against 0.38, though 70% of those measured at 0.2 eV or more had the right sign. The works were compared with those of 62 pairs, mostly from liquid drops on ceramics or glass and then raised by 28% (the median by which the solid metals' calculated surface energies exceed their liquids' measured surface tensions), and were 0.76 J/m² too high on average, most of all on nitrides, SiC and diamond, and their differences were worse than predicting none (1.04 against 0.54 J/m²). The dipole is unchecked. Where two metals' barriers were calculated to differ by 0.65 eV or more, the measured difference was typically a third of that, so a ranking of metals is the calculation's, and may not hold in real contacts. The 25 electron barriers that were calculated at 0.6 eV or less, with 1.5 eV or more for holes, were 0.5 eV too low on average. About a fifth of the library was added after this comparison: most of its magnets, ordered alloys and semimetals, every crystal of over 24 atoms, and those with Pr, Nd or a noble gas. Eleven electron barriers with those metals, seven of them Cr's, were then 0.77 eV off, or 0.43 without Cr on BN, which was 2.2 eV too low. Three more were stopped unfinished.", "properties": {"electron barrier": {"bar": "missed, with an error in a change of substrate of 0.63 eV, against a bar of 0.40 and 1.31 for predicting no change", "least_change_taken_as_resolved": "0.65 eV"}, "hole barrier": {"bar": "missed, with an error in a change of substrate of 0.80 eV, against a bar of 0.40 and 1.71 for predicting no change", "least_change_taken_as_resolved": "0.8 eV"}}, "failed": {"a barrier's change between two metals on one substrate": "an error of 0.44 eV, against a bar of 0.40 and 0.38 for predicting no change", "work of separation": "an error in a change of 1.04 J/m², against a bar of 0.45 and 0.54 for predicting no change"}}, "warnings": ["Nothing tests how far the two crystals would react in time, or whether this interface could be grown. Other faces, endings or oxygen contents can give very different values."], "caution": "Some of these results are doubtful; see the notes after them.", "substrate": {"formula": "BaSe3", "space_group": "P-42_1m", "lattice_lengths_A": [7.308, 7.308, 4.229], "face": "(100)", "cells_in_the_ending": 1, "outer_planes_before_relaxing": "Se, BaSe at 1.4 Å, Se at 2.8 Å", "on_the_relaxed_bare_face": "each element's outermost atom lies at a depth of 0.0 Å for Se and 1.7 Å for Ba", "hse06_gap_eV": 1.86, "r2scan_rvv10_gap_without_spin_orbit_coupling_eV": 1.33, "spin_orbit_coupling_included": true, "bare_ionisation_energy_eV": 5.93, "bare_electron_affinity_eV": 4.08}, "film": {"formula": "CuTe", "space_group": "Pmmn", "lattice_lengths_A": [3.195, 3.984, 7.101], "face": "(001)", "cells_in_the_ending": 1, "outer_planes_before_relaxing": "Te, Cu at 1.7 Å, Cu at 2.2 Å", "on_the_relaxed_bare_face": "each element's outermost atom lies at a depth of 0.0 Å for Te and 1.6 Å for Cu", "note": "The lattice lengths are the unstrained crystal's, and the bare levels the strained film's.", "bare_work_function_eV": 4.71}, "fit": "12 cells of CuTe(001) on 5 of BaSe₃(100), with [120] along [01-1], in 154.5 Å² and 236 atoms; the film is strained by +3.6% and −2.4% in the plane and −1.1% along its normal", "values": {"electron_barrier_eV": 0.84, "hole_barrier_eV": 1.02, "work_of_separation_J_per_m2": 0.22, "shortest_distance_across_A": 3.24, "interface_dipole_eV": -0.21}, "standard_errors": {}, "definitions": {"electron_barrier_eV": "The substrate's conduction edge less the Fermi level.", "hole_barrier_eV": "The Fermi level less the substrate's valence edge.", "work_of_separation_J_per_m2": "The energy to part the interface into two relaxed slabs, with the film still strained.", "shortest_distance_across_A": "The shortest distance between an atom of the substrate and one of the film.", "interface_dipole_eV": "How far joining raises the film's levels against the substrate's, from where a common vacuum level puts them."}, "search": ["the learned potential PET-MAD, with D3's dispersion, relaxed 32 placings, and has a work of separation of 0.26 J/m² for this one", "BaSe₃ ends, before relaxing and in one cell of its face, in Se, BaSe at 1.4 Å, Se at 2.8 Å", "CuTe ends, before relaxing and in one cell of its face, in Te, Cu at 1.7 Å, Cu at 2.2 Å"], "other_endings": [], "bonding": "shortest distance across 3.24 Å (Te–Se, the film's atom first); contacts within 1.17 times their covalent radii and 0.7 Å of both atoms' shortest: none", "structure": {"cell_A": [[4.229, 7.308, 0.0], [-16.914, 7.308, 0.0], [0.0, 0.0, 51.84]], "symbols": "Se Ba Se Se Se Ba Se Se Se Ba Se Se Se Ba Se Se Se Ba Se Se Se Ba Se Se Se Ba Se Se Se Ba Se Se Se Ba Se Se Se Ba Se Se Se Ba Se Se Se Ba Se Se Se Ba Se Se Se Ba Se Se Se Ba Se Se Se Ba Se Se Se Ba Se Se Se Ba Se Se Se Ba Se Se Se Ba Se Se Se Ba Se Se Se Ba Se Se Se Ba Se Se Se Ba Se Se Se Ba Se Se Se Ba Se Se Se Ba Se Se Se Ba Se Se Se Ba Se Se Se Ba Se Se Se Ba Se Se Se Ba Se Se Se Ba Se Se Se Ba Se Se Se Ba Se Se Te Cu Cu Te Te Cu Cu Te Te Cu Cu Te Te Cu Cu Te Te Cu Cu Te Te Cu Cu Te Te Cu Cu Te Te Cu Cu Te Te Cu Cu Te Te Cu Cu Te Te Cu Cu Te Te Cu Cu Te Te Cu Cu Te Te Cu Cu Te Te Cu Cu Te Te Cu Cu Te Te Cu Cu Te Te Cu Cu Te Te Cu Cu Te Te Cu Cu Te Te Cu Cu Te Te Cu Cu Te Te Cu Cu Te Te Cu Cu Te", "substrate_atoms": 140, "positions_from_the_learned_potential_A": [[-10.58, 9.31, 6.78], [-12.66, 7.4, 8.48], [-11.91, 10.76, 8.08], [-10.61, 12.26, 9.47], [-10.51, 8.77, 10.56], [-12.67, 11.02, 11.87], [-9.19, 7.35, 11.96], [-10.51, 13.22, 13.3], [-10.63, 9.56, 14.16], [-12.69, 7.31, 15.56], [-11.96, 10.96, 15.56], [-10.63, 12.36, 16.95], [-10.51, 8.7, 17.81], [-12.69, 10.96, 19.21], [-9.18, 7.31, 19.21], [-10.51, 13.22, 20.61], [-10.63, 9.56, 21.47], [-12.69, 7.31, 22.86], [-11.96, 10.96, 22.86], [-10.63, 12.36, 24.26], [-10.51, 8.7, 25.12], [-12.68, 10.93, 26.53], [-9.18, 7.28, 26.47], [-10.51, 13.18, 27.91], [-10.6, 9.66, 28.89], [-12.67, 7.3, 29.98], [-11.87, 11.13, 30.32], [-10.47, 12.56, 31.59], [-6.35, 9.31, 6.78], [-8.43, 7.4, 8.48], [-7.68, 10.76, 8.08], [-10.61, 4.96, 9.47], [-6.28, 8.77, 10.56], [-8.44, 11.02, 11.87], [-4.96, 7.35, 11.96], [-10.51, 5.91, 13.3], [-6.4, 9.56, 14.16], [-8.46, 7.31, 15.56], [-7.73, 10.96, 15.56], [-10.63, 5.05, 16.95], [-6.28, 8.7, 17.81], [-8.46, 10.96, 19.21], [-4.95, 7.31, 19.21], [-10.51, 5.91, 20.61], [-6.4, 9.56, 21.47], [-8.46, 7.31, 22.86], [-7.73, 10.96, 22.86], [-10.63, 5.05, 24.26], [-6.28, 8.7, 25.12], [-8.45, 10.93, 26.51], [-4.96, 7.27, 26.47], [-10.51, 5.89, 27.88], [-6.38, 9.64, 28.85], [-8.44, 7.31, 29.92], [-7.66, 11.14, 30.25], [-10.5, 5.31, 31.45], [-2.12, 9.31, 6.78], [-4.21, 7.4, 8.48], [-7.68, 3.45, 8.08], [-6.38, 4.96, 9.47], [-2.06, 8.77, 10.56], [-8.44, 3.71, 11.87], [-0.73, 7.35, 11.96], [-6.28, 5.91, 13.3], [-2.17, 9.56, 14.16], [-4.23, 7.31, 15.56], [-7.73, 3.65, 15.56], [-6.4, 5.05, 16.95], [-2.06, 8.7, 17.81], [-4.23, 10.96, 19.21], [-0.72, 7.31, 19.21], [-6.28, 5.91, 20.61], [-2.17, 9.56, 21.47], [-4.23, 7.31, 22.86], [-7.73, 3.65, 22.86], [-6.4, 5.05, 24.26], [-2.06, 8.7, 25.12], [-4.22, 10.92, 26.51], [-0.76, 7.26, 26.5], [-6.29, 5.87, 27.87], [-2.19, 9.54, 28.82], [-4.23, 7.24, 29.96], [-7.73, 3.73, 30.15], [-6.4, 5.2, 31.4], [-14.81, 9.31, 6.78], [0.02, 0.09, 8.48], [0.78, 3.45, 8.08], [2.08, 4.96, 9.47], [-14.74, 8.77, 10.56], [0.02, 3.71, 11.87], [-13.42, 7.35, 11.96], [2.17, 5.91, 13.3], [-14.86, 9.56, 14.16], [0.0, 0.0, 15.56], [0.72, 3.65, 15.56], [2.06, 5.05, 16.95], [-14.74, 8.7, 17.81], [0.0, 3.65, 19.21], [-13.41, 7.31, 19.21], [2.17, 5.91, 20.61], [-14.86, 9.56, 21.47], [0.0, 0.0, 22.86], [0.72, 3.65, 22.86], [2.06, 5.05, 24.26], [-14.74, 8.7, 25.12], [0.01, 3.59, 26.55], [-13.43, 7.28, 26.5], [2.17, 5.85, 27.93], [-14.86, 9.6, 28.89], [-12.67, 14.53, 30.06], [0.74, 3.75, 30.27], [2.08, 5.19, 31.64], [-2.12, 2.01, 6.78], [0.02, 7.4, 8.48], [-3.45, 3.45, 8.08], [-2.15, 4.96, 9.47], [-2.06, 1.46, 10.56], [-4.21, 3.71, 11.87], [3.5, 7.35, 11.96], [-2.06, 5.91, 13.3], [-2.17, 2.26, 14.16], [0.0, 7.31, 15.56], [-3.5, 3.65, 15.56], [-2.17, 5.05, 16.95], [-2.06, 1.4, 17.81], [-4.23, 3.65, 19.21], [3.5, 7.31, 19.21], [-2.06, 5.91, 20.61], [-2.17, 2.26, 21.47], [0.0, 7.31, 22.86], [-3.5, 3.65, 22.86], [-2.17, 5.05, 24.26], [-2.06, 1.4, 25.12], [-4.21, 3.58, 26.54], [3.47, 7.27, 26.5], [-2.07, 5.84, 27.91], [-2.18, 2.21, 28.86], [-0.01, 7.2, 30.05], [-3.53, 3.7, 30.17], [-2.3, 5.17, 31.6], [-14.4, 11.26, 45.06], [-12.82, 12.49, 43.41], [-13.34, 10.06, 42.9], [-11.76, 11.28, 41.25], [-14.4, 11.28, 38.2], [-12.8, 12.47, 36.53], [-13.39, 10.04, 36.08], [-11.79, 11.18, 34.39], [0.4, 6.39, 45.06], [1.98, 7.62, 43.41], [1.46, 5.19, 42.9], [3.04, 6.4, 41.25], [0.43, 6.42, 38.19], [2.0, 7.65, 36.53], [1.49, 5.2, 36.01], [3.08, 6.45, 34.39], [-0.66, 1.52, 45.06], [0.92, 2.74, 43.41], [-16.51, 7.62, 42.9], [-14.93, 8.84, 41.25], [-0.65, 1.53, 38.2], [0.89, 2.81, 36.56], [-16.48, 7.64, 36.05], [-14.94, 8.87, 34.35], [-1.72, 8.83, 45.06], [-4.36, 2.74, 43.41], [-0.66, 7.62, 42.9], [-3.3, 1.53, 41.25], [-1.71, 8.86, 38.19], [-4.35, 2.8, 36.58], [-0.6, 7.66, 36.08], [-3.29, 1.57, 34.36], [-2.78, 3.96, 45.06], [-1.19, 5.18, 43.41], [-1.71, 2.75, 42.9], [-0.13, 3.97, 41.25], [-2.73, 4.0, 38.19], [-1.1, 5.17, 36.52], [-1.7, 2.78, 36.03], [-0.07, 3.92, 34.36], [-7.0, 8.83, 45.06], [-5.42, 10.05, 43.41], [-5.94, 7.62, 42.9], [-4.36, 8.84, 41.25], [-7.03, 8.8, 38.21], [-5.42, 10.03, 36.6], [-5.97, 7.63, 36.02], [-4.38, 8.85, 34.34], [-8.06, 3.96, 45.06], [-6.48, 5.18, 43.41], [-2.77, 10.06, 42.9], [-5.42, 3.97, 41.25], [-8.03, 3.98, 38.17], [-6.45, 5.18, 36.48], [-2.77, 10.08, 36.0], [-5.31, 3.92, 34.38], [-4.89, 6.39, 45.06], [-3.31, 7.62, 43.41], [-3.83, 5.19, 42.9], [-2.24, 6.4, 41.25], [-4.89, 6.4, 38.16], [-3.36, 7.7, 36.55], [-3.77, 5.22, 36.03], [-2.18, 6.49, 34.44], [-9.12, 11.26, 45.06], [-11.76, 5.18, 43.41], [-8.06, 10.06, 42.9], [-6.47, 11.28, 41.25], [-9.14, 11.27, 38.19], [-11.8, 5.16, 36.51], [-8.11, 10.02, 36.09], [-6.48, 11.14, 34.42], [-10.18, 6.39, 45.06], [-8.59, 7.62, 43.41], [-9.11, 5.19, 42.9], [-7.53, 6.4, 41.25], [-10.21, 6.37, 38.18], [-8.61, 7.59, 36.55], [-9.16, 5.15, 36.03], [-7.61, 6.43, 34.39], [-11.23, 13.7, 45.06], [-13.88, 7.62, 43.41], [-10.17, 12.49, 42.9], [-12.82, 6.4, 41.25], [-11.24, 13.71, 38.19], [-13.87, 7.58, 36.52], [-10.21, 12.46, 36.01], [-12.86, 6.39, 34.36], [-12.29, 8.83, 45.06], [-10.71, 10.05, 43.41], [-11.23, 7.62, 42.9], [-9.64, 8.84, 41.25], [-12.33, 8.8, 38.2], [-10.76, 10.05, 36.58], [-11.25, 7.6, 36.03], [-9.69, 8.86, 34.37]], "relaxed_positions_A": [[-10.58, 9.31, 6.78], [-12.66, 7.4, 8.48], [-11.91, 10.76, 8.08], [-10.61, 12.26, 9.47], [-10.51, 8.77, 10.56], [-12.67, 11.02, 11.87], [-9.19, 7.35, 11.96], [-10.51, 13.22, 13.3], [-10.63, 9.56, 14.16], [-12.69, 7.31, 15.56], [-11.96, 10.96, 15.56], [-10.63, 12.36, 16.95], [-10.51, 8.7, 17.81], [-12.69, 10.96, 19.21], [-9.18, 7.31, 19.21], [-10.51, 13.22, 20.61], [-10.63, 9.56, 21.47], [-12.69, 7.31, 22.86], [-11.96, 10.96, 22.86], [-10.63, 12.36, 24.26], [-10.51, 8.7, 25.12], [-12.68, 10.93, 26.54], [-9.15, 7.3, 26.45], [-10.5, 13.21, 27.88], [-10.6, 9.69, 28.89], [-12.65, 7.31, 29.94], [-11.91, 11.16, 30.3], [-10.5, 12.59, 31.56], [-6.35, 9.31, 6.78], [-8.43, 7.4, 8.48], [-7.68, 10.76, 8.08], [-10.61, 4.96, 9.47], [-6.28, 8.77, 10.56], [-8.44, 11.02, 11.87], [-4.96, 7.35, 11.96], [-10.51, 5.91, 13.3], [-6.4, 9.56, 14.16], [-8.46, 7.31, 15.56], [-7.73, 10.96, 15.56], [-10.63, 5.05, 16.95], [-6.28, 8.7, 17.81], [-8.46, 10.96, 19.21], [-4.95, 7.31, 19.21], [-10.51, 5.91, 20.61], [-6.4, 9.56, 21.47], [-8.46, 7.31, 22.86], [-7.73, 10.96, 22.86], [-10.63, 5.05, 24.26], [-6.28, 8.7, 25.12], [-8.44, 10.95, 26.53], [-4.93, 7.29, 26.44], [-10.5, 5.91, 27.84], [-6.38, 9.68, 28.86], [-8.43, 7.31, 29.88], [-7.67, 11.17, 30.26], [-10.49, 5.36, 31.43], [-2.12, 9.31, 6.78], [-4.21, 7.4, 8.48], [-7.68, 3.45, 8.08], [-6.38, 4.96, 9.47], [-2.06, 8.77, 10.56], [-8.44, 3.71, 11.87], [-0.73, 7.35, 11.96], [-6.28, 5.91, 13.3], [-2.17, 9.56, 14.16], [-4.23, 7.31, 15.56], [-7.73, 3.65, 15.56], [-6.4, 5.05, 16.95], [-2.06, 8.7, 17.81], [-4.23, 10.96, 19.21], [-0.72, 7.31, 19.21], [-6.28, 5.91, 20.61], [-2.17, 9.56, 21.47], [-4.23, 7.31, 22.86], [-7.73, 3.65, 22.86], [-6.4, 5.05, 24.26], [-2.06, 8.7, 25.12], [-4.21, 10.93, 26.53], [-0.72, 7.28, 26.47], [-6.27, 5.89, 27.83], [-2.19, 9.56, 28.8], [-4.23, 7.24, 29.93], [-7.76, 3.76, 30.11], [-6.38, 5.21, 31.35], [-14.81, 9.31, 6.78], [0.02, 0.09, 8.48], [0.78, 3.45, 8.08], [2.08, 4.96, 9.47], [-14.74, 8.77, 10.56], [0.02, 3.71, 11.87], [-13.42, 7.35, 11.96], [2.17, 5.91, 13.3], [-14.86, 9.56, 14.16], [0.0, 0.0, 15.56], [0.72, 3.65, 15.56], [2.06, 5.05, 16.95], [-14.74, 8.7, 17.81], [0.0, 3.65, 19.21], [-13.41, 7.31, 19.21], [2.17, 5.91, 20.61], [-14.86, 9.56, 21.47], [0.0, 0.0, 22.86], [0.72, 3.65, 22.86], [2.06, 5.05, 24.26], [-14.74, 8.7, 25.12], [0.01, 3.6, 26.55], [-13.4, 7.3, 26.48], [2.18, 5.88, 27.89], [-14.86, 9.62, 28.87], [-12.67, 14.56, 30.02], [0.7, 3.76, 30.24], [2.06, 5.16, 31.6], [-2.12, 2.01, 6.78], [0.02, 7.4, 8.48], [-3.45, 3.45, 8.08], [-2.15, 4.96, 9.47], [-2.06, 1.46, 10.56], [-4.21, 3.71, 11.87], [3.5, 7.35, 11.96], [-2.06, 5.91, 13.3], [-2.17, 2.26, 14.16], [0.0, 7.31, 15.56], [-3.5, 3.65, 15.56], [-2.17, 5.05, 16.95], [-2.06, 1.4, 17.81], [-4.23, 3.65, 19.21], [3.5, 7.31, 19.21], [-2.06, 5.91, 20.61], [-2.17, 2.26, 21.47], [0.0, 7.31, 22.86], [-3.5, 3.65, 22.86], [-2.17, 5.05, 24.26], [-2.06, 1.4, 25.12], [-4.21, 3.6, 26.55], [3.5, 7.29, 26.48], [-2.05, 5.87, 27.87], [-2.19, 2.23, 28.84], [-0.01, 7.2, 30.01], [-3.59, 3.71, 30.14], [-2.29, 5.12, 31.53], [-14.41, 11.26, 45.36], [-12.82, 12.48, 43.7], [-13.34, 10.05, 43.2], [-11.76, 11.27, 41.55], [-14.42, 11.31, 38.24], [-12.78, 12.46, 36.57], [-13.38, 10.04, 36.13], [-11.8, 11.17, 34.43], [0.39, 6.39, 45.36], [1.98, 7.61, 43.7], [1.46, 5.18, 43.2], [3.04, 6.4, 41.55], [0.46, 6.41, 38.23], [2.0, 7.65, 36.57], [1.49, 5.21, 36.03], [3.1, 6.45, 34.43], [-0.66, 1.52, 45.36], [0.92, 2.74, 43.7], [-16.51, 7.62, 43.2], [-14.93, 8.84, 41.55], [-0.64, 1.51, 38.24], [0.9, 2.8, 36.61], [-16.48, 7.63, 36.1], [-14.95, 8.89, 34.42], [-1.72, 8.83, 45.36], [-4.37, 2.74, 43.7], [-0.66, 7.62, 43.2], [-3.3, 1.53, 41.55], [-1.71, 8.84, 38.25], [-4.37, 2.81, 36.64], [-0.6, 7.66, 36.13], [-3.31, 1.59, 34.43], [-2.78, 3.95, 45.36], [-1.19, 5.18, 43.7], [-1.71, 2.75, 43.2], [-0.13, 3.96, 41.55], [-2.76, 4.03, 38.24], [-1.13, 5.18, 36.58], [-1.69, 2.78, 36.1], [-0.09, 3.94, 34.41], [-7.01, 8.83, 45.36], [-5.42, 10.05, 43.7], [-5.94, 7.62, 43.2], [-4.36, 8.84, 41.55], [-7.01, 8.77, 38.26], [-5.45, 10.04, 36.64], [-5.96, 7.61, 36.06], [-4.39, 8.87, 34.41], [-8.06, 3.95, 45.36], [-6.48, 5.18, 43.7], [-2.77, 10.05, 43.2], [-5.42, 3.96, 41.55], [-8.07, 3.99, 38.22], [-6.45, 5.17, 36.55], [-2.76, 10.07, 36.06], [-5.33, 3.93, 34.43], [-4.89, 6.39, 45.36], [-3.31, 7.61, 43.7], [-3.83, 5.18, 43.2], [-2.25, 6.4, 41.55], [-4.87, 6.4, 38.21], [-3.32, 7.67, 36.59], [-3.79, 5.22, 36.05], [-2.17, 6.48, 34.47], [-9.12, 11.26, 45.36], [-11.77, 5.18, 43.7], [-8.06, 10.05, 43.2], [-6.47, 11.27, 41.55], [-9.17, 11.28, 38.23], [-11.76, 5.13, 36.57], [-8.11, 10.01, 36.15], [-6.5, 11.14, 34.45], [-10.18, 6.39, 45.36], [-8.59, 7.61, 43.7], [-9.11, 5.18, 43.2], [-7.53, 6.4, 41.55], [-10.19, 6.36, 38.22], [-8.59, 7.57, 36.58], [-9.15, 5.14, 36.04], [-7.58, 6.41, 34.43], [-11.23, 13.7, 45.36], [-13.88, 7.61, 43.7], [-10.17, 12.49, 43.2], [-12.82, 6.4, 41.55], [-11.21, 13.7, 38.22], [-13.87, 7.59, 36.54], [-10.19, 12.45, 36.02], [-12.83, 6.37, 34.41], [-12.29, 8.83, 45.36], [-10.71, 10.05, 43.7], [-11.23, 7.62, 43.2], [-9.65, 8.84, 41.55], [-12.3, 8.77, 38.24], [-10.76, 10.05, 36.62], [-11.25, 7.58, 36.07], [-9.68, 8.86, 34.43]], "largest_force_eV_per_A": 0.024}, "notes_on_the_results": {"known_limit": "Against measurements of liquid metals on crystals with a gap, this method's works of separation did worse than predicting no change. They are those of ideal, clean faces, and can be many times the measured ones, above all on diamond, SiC and nitrides. "}, "run_times": ["structure search with the learned potential PET-MAD and D3 (236 atoms): 364 s on 16 vCPUs (AMD EPYC).", "r²SCAN+rVV10 potentials and edges of a bulk crystal in our DFT code (8 atoms): 6 s on 16 vCPUs (AMD EPYC).", "HSE06 band edges of a bulk crystal in our DFT code (8 atoms): 23 s on 16 vCPUs (AMD EPYC).", "r²SCAN+rVV10 relaxation of a slab in our DFT code, 3 runs (96 to 236 atoms): 237 to 3,460 s each on 16 vCPUs (Intel Xeon).", "r²SCAN+rVV10 single point of a slab in our DFT code (236 atoms): 1,267 s on 60 vCPUs (Intel Xeon).", "r²SCAN+rVV10 single point of a slab in our DFT code, 2 runs (96 to 140 atoms): 203 to 450 s each on 16 vCPUs (Intel Xeon)."]}